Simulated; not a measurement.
{"series": "Light impurities in VC, at C vacancies", "what_changes": "the guest", "about": "These values are gathered from the members' own records, and the series may have further members that aren't given here. A pair of members is compared in the methods that have both. The methods disagree on it if two put it in opposite orders, each by more than any stated margin, and it's otherwise too close to tell if one is within that margin. Signs are counted likewise. A percentage is null where the mean size is within the margin. Agreement between methods doesn't show that they're right.", "quantities": [{"quantity": "the static solution energy from the guest's element, with the removed atom going to its own pure element, in eV", "methods_and_checks": ["Calculated in VASP, in an ideal crystal, at r²SCAN's structures, which began from learned potentials' searches. The other methods are single points. We found no sound measurement for this sort of guest and host, so these values are unchecked."], "members": [{"member": "H", "note": "The guest's element is taken as H₂ gas. Its own record lists a doubt.", "r²SCAN": -0.66, "r²SCAN+rVV10": -0.63, "PBEsol": -0.85, "RPBE": -0.66}, {"member": "B", "note": "The guest's element is taken as α-rhombohedral B. Its own record lists a doubt.", "r²SCAN": 0.23, "r²SCAN+rVV10": 0.24, "PBEsol": 0.17, "RPBE": 0.15}, {"member": "N", "note": "The guest's element is taken as N₂ gas. Its own record lists a doubt.", "r²SCAN": -1.27, "r²SCAN+rVV10": -1.4, "PBEsol": -1.4, "RPBE": -0.74}, {"member": "O", "note": "The guest's element is taken as O₂ gas. Its own record lists a doubt.", "r²SCAN": -3.39, "r²SCAN+rVV10": -3.48, "PBEsol": -3.2, "RPBE": -2.77}, {"member": "F", "note": "The guest's element is taken as F₂ gas. Its own record lists a doubt.", "r²SCAN": -3.36, "r²SCAN+rVV10": -3.37, "PBEsol": -2.84, "RPBE": -2.76}, {"member": "Cl", "note": "The guest's element is taken as Cl₂ gas. In the lowest interstitial at least one of the host's atoms has left its own site, which may take a high barrier. The values assume that such an atom stays near, though it may go off altogether and leave the guest with a vacancy. By the quicker settings, the guest in the undisturbed crystal lies about 6.4 eV higher, and would have a higher solution energy, a stronger binding to vacancies and perhaps a lower barrier, by up to that much. Its own record lists a doubt.", "r²SCAN": 1.57, "r²SCAN+rVV10": 1.44, "PBEsol": 1.59, "RPBE": 1.97}], "agreement": {"margin": 0.03, "all methods": {"on_each_member's_sign": {"agree": 6, "disagree": 0}, "on_each_pair's_order": {"agree": 14, "disagree": 0, "too_close_to_tell": 1}}, "r²SCAN+rVV10 against r²SCAN": {"on_each_member's_sign": {"agree": 6, "disagree": 0}, "on_each_pair's_order": {"agree": 14, "disagree": 0, "too_close_to_tell": 1}, "mean_difference": -0.0533, "mean_absolute_difference_as_percent_of_the_mean_size": 3.8, "mean_absolute_difference_in_changes_between_members_as_percent_of_their_mean_size": 3.6}, "PBEsol against r²SCAN": {"on_each_member's_sign": {"agree": 6, "disagree": 0}, "on_each_pair's_order": {"agree": 14, "disagree": 0, "too_close_to_tell": 1}, "mean_difference": 0.0583, "mean_absolute_difference_as_percent_of_the_mean_size": 10.6, "mean_absolute_difference_in_changes_between_members_as_percent_of_their_mean_size": 12.7}, "RPBE against r²SCAN": {"on_each_member's_sign": {"agree": 6, "disagree": 0}, "on_each_pair's_order": {"agree": 14, "disagree": 0, "too_close_to_tell": 1}, "mean_difference": 0.345, "mean_absolute_difference_as_percent_of_the_mean_size": 21.3, "mean_absolute_difference_in_changes_between_members_as_percent_of_their_mean_size": 15.0}}}, {"quantity": "the static binding energy of an interstitial guest to the vacancy, positive where they attract, in eV", "methods_and_checks": ["Calculated in VASP, in an ideal crystal, at r²SCAN's structures, which began from learned potentials' searches. The other methods are single points. We found no sound measurement for this sort of guest and host, so these values are unchecked."], "members": [{"member": "H", "note": "Its own record lists a doubt.", "r²SCAN": 1.78, "r²SCAN+rVV10": 1.84, "PBEsol": 1.79, "RPBE": 1.62}, {"member": "B", "note": "Its own record lists a doubt.", "r²SCAN": 1.0, "r²SCAN+rVV10": 1.11, "PBEsol": 0.84, "RPBE": 0.66}, {"member": "N", "note": "Its own record lists a doubt.", "r²SCAN": 3.28, "r²SCAN+rVV10": 3.42, "PBEsol": 3.01, "RPBE": 2.75}, {"member": "O", "note": "Its own record lists a doubt.", "r²SCAN": 3.07, "r²SCAN+rVV10": 3.21, "PBEsol": 2.85, "RPBE": 2.57}, {"member": "F", "note": "Its own record lists a doubt.", "r²SCAN": 2.7, "r²SCAN+rVV10": 2.82, "PBEsol": 2.46, "RPBE": 2.25}, {"member": "Cl", "note": "In the lowest interstitial at least one of the host's atoms has left its own site, which may take a high barrier. The values assume that such an atom stays near, though it may go off altogether and leave the guest with a vacancy. By the quicker settings, the guest in the undisturbed crystal lies about 6.4 eV higher, and would have a higher solution energy, a stronger binding to vacancies and perhaps a lower barrier, by up to that much. Its own record lists a doubt.", "r²SCAN": 3.28, "r²SCAN+rVV10": 3.42, "PBEsol": 3.03, "RPBE": 2.74}], "agreement": {"margin": 0.03, "all methods": {"on_each_member's_sign": {"agree": 6, "disagree": 0}, "on_each_pair's_order": {"agree": 14, "disagree": 0, "too_close_to_tell": 1}}, "r²SCAN+rVV10 against r²SCAN": {"on_each_member's_sign": {"agree": 6, "disagree": 0}, "on_each_pair's_order": {"agree": 14, "disagree": 0, "too_close_to_tell": 1}, "mean_difference": 0.118, "mean_absolute_difference_as_percent_of_the_mean_size": 4.7, "mean_absolute_difference_in_changes_between_members_as_percent_of_their_mean_size": 3.1}, "PBEsol against r²SCAN": {"on_each_member's_sign": {"agree": 6, "disagree": 0}, "on_each_pair's_order": {"agree": 14, "disagree": 0, "too_close_to_tell": 1}, "mean_difference": -0.188, "mean_absolute_difference_as_percent_of_the_mean_size": 7.6, "mean_absolute_difference_in_changes_between_members_as_percent_of_their_mean_size": 10.4}, "RPBE against r²SCAN": {"on_each_member's_sign": {"agree": 6, "disagree": 0}, "on_each_pair's_order": {"agree": 14, "disagree": 0, "too_close_to_tell": 1}, "mean_difference": -0.42, "mean_absolute_difference_as_percent_of_the_mean_size": 16.7, "mean_absolute_difference_in_changes_between_members_as_percent_of_their_mean_size": 15.5}}}]}